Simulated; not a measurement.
{"formula": "Sr5W2N7", "space_group": "P-1", "property": "band gap", "method": {"name": "HSE06, without phonons or spin–orbit coupling, but for the values that name the coupling", "program": "dft", "known_error": "In our tests on 150 semiconductors to which it gave 1 to 4 eV, HSE06 missed the measured gap by 0.3 eV on average, and was up to about 1 eV too narrow in ionic ones."}, "notes": ["The change that spin–orbit coupling makes to the gap is from HSE06 made self-consistent with it.", "Coordinates of k are in the reciprocal axes of the conventional cell."], "values": {"band_gap_eV": 2.14, "gap_type": "indirect, but nearly direct", "valence_top_at": "zone-boundary point k = (0.5, 0, 0.5)", "conduction_bottom_at": "zone-boundary point k = (0.5, −0.5, 0)", "least_direct_gap_eV": 2.17, "least_direct_gap_at": "zone-boundary point k = (0.5, −0.5, 0)", "band_gap_with_spin_orbit_eV": 2.14, "least_direct_gap_with_spin_orbit_eV": 2.16}, "structure": {"cell": {"a": 6.466, "b": 9.338, "c": 9.346, "alpha": 64.42, "beta": 83.8, "gamma": 89.22}, "sites": [["Sr", "2i", 0.0968, 0.2074, 0.4243], ["Sr", "2i", 0.2041, 0.4153, 0.6487], ["Sr", "2i", 0.239, 0.0125, 0.0539], ["Sr", "2i", 0.345, 0.5926, 0.178], ["Sr", "2i", 0.401, 0.8471, 0.74], ["W", "2i", 0.0794, 0.3533, 0.026], ["W", "2i", 0.3787, 0.7848, 0.416], ["N", "2i", 0.0239, 0.5483, 0.8274], ["N", "2i", 0.088, 0.8115, 0.9601], ["N", "2i", 0.1488, 0.6731, 0.401], ["N", "2i", 0.2688, 0.9478, 0.4618], ["N", "2i", 0.3503, 0.2944, 0.043], ["N", "2i", 0.4542, 0.1337, 0.7806], ["N", "2i", 0.466, 0.3476, 0.4197]], "relaxed_in": "r²SCAN", "starting_structure": "a guess, made by putting other elements into another crystal's structure, and relaxing or resizing it with learned potentials"}, "ground_state": {"method": "r²SCAN", "program": "dft", "energy_above_hull_meV_per_atom": 0, "band_gap_eV": 1.61, "band_gap_with_spin_orbit_eV": 1.6, "magnetic_order": "none"}, "run_times": {"this_property": ["HSE06 single point with band energies (28 atoms, 24 k-points, bands at 4 k-points): 41 s on 32 vCPUs (AMD EPYC).", "HSE06 single point with band energies (28 atoms, 12 k-points, bands at 2 k-points): 40 s on 16 vCPUs (AMD EPYC).", "HSE06+SOC single point with band energies (28 atoms, 12 k-points, bands at 2 k-points): 2.8 min on 32 vCPUs (AMD EPYC).", "Together these used 2.0 vCPU-hours."]}}